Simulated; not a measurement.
{"title": "Cl dissolved in Ag, between its sites and at its vacancies", "series": ["Cl in elemental metals, at vacancies", "Cl in elemental metals, between the sites", "Light impurities in Ag, at vacancies", "Light impurities in Ag, between the sites"], "method": "Plane-wave PAW DFT in VASP 6.6.1, in a neutral periodic cell of the ideal crystal, of fixed size, with no spin–orbit coupling. The supercells have no spin, though PBEsol tested the guest's main structures for a moment. The learned potentials PET-MAD-S 1.6 and PET-OMat-S 1.0 proposed structures and shaped the optimiser's steps, and give none of the values. r²SCAN relaxed them with quicker settings: a coarse 2×2×2 k-mesh, a smearing of 0.2 eV, a cutoff of 400 eV, and softer PAW datasets, some with fewer semicore shells. Those also gave the guest's force constants, by central differences with the host held still. Its final energies are single points at 500 eV, with the recommended or harder datasets, on a 5×5×5 mesh in the coarse mesh's density (Harris's energy), extrapolated from a smearing of 0.1 eV to none. For those each structure was given any symmetry that it had within 0.1 Å, and stretched to those datasets' lattice, which was relaxed at 800 eV. r²SCAN+rVV10, PBEsol and RPBE gave single points at those structures on the coarse mesh, stretched to each one's own lattice (for r²SCAN+rVV10 only to first order, by the pressure), and take r²SCAN's correction for the mesh and its force constants. Each relaxed its own gases and elements.", "search": "Each potential relaxed the guest from starts all over the crystal and within 2.8 Å of each vacancy, and shook the lowest forms. r²SCAN screened the unlike low ones by single points, and relaxed the likeliest. A lower form can be missed, and the guest meets no other defect or guest. Twenty random cases were searched again, harder and from another seed but with the same potentials. They gave no lower interstitial, and one trap that was 0.04 eV lower. ", "definitions": "A solution energy is that of putting one guest atom in the crystal, in the lowest form found, and is positive where that costs energy. It's static unless it has the zero-point energies, of the guest and the gas alone. At a vacancy the guest may take the empty site or lie beside it, and the removed atom joins the host. A binding energy is that gained when an interstitial guest meets a vacancy that is already there. A solubility is the guests per host atom in equilibrium with 1 bar of each named gas, for an ideal gas and guests that don't meet. Above about −2 it only says how far the guest's activity must fall for the solution to be dilute, and any compound that the guest forms with the host would cap it. Values at a temperature count the guest's own harmonic vibrations and its equivalent places, but not the host's vibrations, expansion, melting or changes of phase, which can be worth a decade or two. A relaxation volume is the defect's swelling of the crystal at a fixed shape: the rise in the cell's pressure times its volume, over the bulk modulus for an even scaling of the perfect crystal. A free crystal's can differ much where the crystal is anisotropic or its atoms shift under pressure, and a small one even in sign. The strain energy is roughly what the even swelling would release, and hasn't been taken off.", "known_errors": "We found no sound measurement for this sort of guest and host, so these values are unchecked. In tests, a still finer mesh moved solution and binding energies by up to 0.07 eV (6%) in eight cases, harder datasets at 600 eV by up to 0.04 eV (1%) in six, and a self-consistent density moved five solution energies by up to 0.03 eV (1%). Seventeen metals' vacancies were within 3% of a second program's. The fine mesh's own correction can be 0.6 eV (20 to 60%), so the other methods, which borrow it, aren't wholly independent. The cell's size wasn't tested. Relaxation volumes come from the coarse mesh, and were up to 12% off for five interstitials, and probably about 20% for copper's vacancy, though one doubtful test gave 50%.", "host": {"name": "Ag", "structure": "face-centred cubic", "space_group": "Fm-3m (225)", "r²SCAN lattice constants, Å": [4.106, 4.106, 4.106], "r²SCAN bulk modulus, under a uniform stretch with no relaxation, GPa": 104, "supercell": "108 sites, about 12 Å or more from their images"}, "forms": {"as an interstitial": {"solution energy, eV": {"from Cl₂ gas": {"static": {"r²SCAN": 2.04, "r²SCAN+rVV10": 2.03, "PBEsol": 2.37, "RPBE": 2.12}, "with zero-point energies": {"r²SCAN": 2.06, "r²SCAN+rVV10": 2.06, "PBEsol": 2.4, "RPBE": 2.15}}, "from HCl, leaving H₂": {"static": {"r²SCAN": 3.01, "r²SCAN+rVV10": 3.0, "PBEsol": 3.31, "RPBE": 3.03}, "with zero-point energies": {"r²SCAN": 3.01, "r²SCAN+rVV10": 3.0, "PBEsol": 3.3, "RPBE": 3.03}}}, "agreement": "r²SCAN, r²SCAN+rVV10, PBEsol and RPBE put the static solution energy from Cl₂ gas from 2.03 to 2.37 eV, a spread of 17% of r²SCAN's value.", "log₁₀ of the solubility in this form": {"under Cl₂": {"100 °C": {"r²SCAN": -32.4, "r²SCAN+rVV10": -32.3, "PBEsol": -36.9, "RPBE": -33.5}, "400 °C": {"r²SCAN": -19.9, "r²SCAN+rVV10": -19.9, "PBEsol": -22.4, "RPBE": -20.6}, "800 °C": {"r²SCAN": -14.1, "r²SCAN+rVV10": -14.1, "PBEsol": -15.7, "RPBE": -14.5}}, "under HCl and H₂": {"100 °C": {"r²SCAN": -45.7, "r²SCAN+rVV10": -45.5, "PBEsol": -49.7, "RPBE": -46.0}, "400 °C": {"r²SCAN": -27.5, "r²SCAN+rVV10": -27.4, "PBEsol": -29.7, "RPBE": -27.6}, "800 °C": {"r²SCAN": -19.0, "r²SCAN+rVV10": -18.9, "PBEsol": -20.4, "RPBE": -19.1}}}, "r²SCAN's lowest form": {"form": "The guest lies 2.05 Å from the nearest site, which is one of Ag.", "guest's nearest atoms' distances, Å": {"Ag": [2.5, 2.5, 2.5, 2.5, 2.5, 2.5]}, "guest's Bader charge, e": -0.56, "guest's Bader volume, Å³": 16.4, "quanta of the guest's vibrations, meV": [29, 29, 29], "relaxation volume, Å³": 32.6, "strain energy of the fixed cell, eV": 0.18, "atoms around the guest (x y z from it, Å)": "Ag 0.00 0.00 -2.50; Ag 0.00 0.00 2.50; Ag -2.50 0.00 0.00; Ag 2.50 0.00 0.00; Ag 0.00 -2.50 0.00; Ag 0.00 2.50 0.00; Ag -2.07 -2.07 -2.07; Ag -2.07 2.07 -2.07"}}, "at a vacancy": {"lone vacancy's formation energy, eV": {"r²SCAN": 0.8, "r²SCAN+rVV10": 0.94, "PBEsol": 0.94, "RPBE": 0.59}, "solution energy, with the making of the vacancy, eV": {"from Cl₂ gas": {"static": {"r²SCAN": -0.03, "r²SCAN+rVV10": -0.15, "PBEsol": 0.13, "RPBE": 0.36}, "with zero-point energies": {"r²SCAN": -0.02, "r²SCAN+rVV10": -0.14, "PBEsol": 0.13, "RPBE": 0.37}}, "from HCl, leaving H₂": {"static": {"r²SCAN": 0.95, "r²SCAN+rVV10": 0.82, "PBEsol": 1.06, "RPBE": 1.27}, "with zero-point energies": {"r²SCAN": 0.92, "r²SCAN+rVV10": 0.79, "PBEsol": 1.03, "RPBE": 1.25}}}, "binding energy, eV": {"static": {"r²SCAN": 2.87, "r²SCAN+rVV10": 3.12, "PBEsol": 3.19, "RPBE": 2.35}, "with zero-point energies": {"r²SCAN": 2.89, "r²SCAN+rVV10": 3.14, "PBEsol": 3.21, "RPBE": 2.37}}, "agreement": "r²SCAN, r²SCAN+rVV10, PBEsol and RPBE put the static binding energy from 2.35 to 3.19 eV, a spread of 29% of r²SCAN's value.", "log₁₀ of the vacancies per host atom that would trap half of the guests": {"100 °C": {"r²SCAN": -39.7, "r²SCAN+rVV10": -43.2, "PBEsol": -44.0, "RPBE": -32.7}, "400 °C": {"r²SCAN": -22.4, "r²SCAN+rVV10": -24.3, "PBEsol": -24.8, "RPBE": -18.5}, "800 °C": {"r²SCAN": -14.4, "r²SCAN+rVV10": -15.6, "PBEsol": -15.9, "RPBE": -12.0}}, "log₁₀ of the solubility in this form, with vacancies in equilibrium": {"under Cl₂": {"100 °C": {"r²SCAN": -3.5, "r²SCAN+rVV10": -1.9, "PBEsol": -5.6, "RPBE": -8.8}, "400 °C": {"r²SCAN": -3.5, "r²SCAN+rVV10": -2.6, "PBEsol": -4.6, "RPBE": -6.4}, "800 °C": {"r²SCAN": -3.4, "r²SCAN+rVV10": -2.9, "PBEsol": -4.1, "RPBE": -5.3}}, "under HCl and H₂": {"100 °C": {"r²SCAN": -16.8, "r²SCAN+rVV10": -15.1, "PBEsol": -18.4, "RPBE": -21.2}, "400 °C": {"r²SCAN": -11.1, "r²SCAN+rVV10": -10.1, "PBEsol": -11.9, "RPBE": -13.5}, "800 °C": {"r²SCAN": -8.3, "r²SCAN+rVV10": -7.7, "PBEsol": -8.9, "RPBE": -9.9}}}, "in r²SCAN": {"form": "The guest is on a site of Ag, 0.0 Å from its centre.", "guest's nearest atoms' distances, Å": {"Ag": [2.97, 2.97, 2.97, 2.97, 2.97, 2.97, 2.97, 2.97, 2.97, 2.97, 2.97, 2.97]}, "guest's Bader charge, e": -0.58, "guest's Bader volume, Å³": 19.2, "quanta of the guest's vibrations, meV": [14, 14, 14], "relaxation volume, Å³": 3.6, "strain energy of the fixed cell, eV": 0.0, "atoms around the guest (x y z from it, Å)": "Ag -2.10 -2.10 0.00; Ag -2.10 2.10 0.00; Ag 2.10 -2.10 0.00; Ag 2.10 2.10 0.00; Ag 0.00 -2.10 -2.10; Ag 0.00 2.10 -2.10; Ag -2.10 0.00 -2.10; Ag 2.10 0.00 -2.10; Ag 0.00 -2.10 2.10; Ag 0.00 2.10 2.10; Ag -2.10 0.00 2.10; Ag 2.10 0.00 2.10"}}}, "run_times": ["a perfect crystal, relaxed in r²SCAN in VASP, 3 runs (1 atoms): 24 to 101 s each on 32 vCPUs (AMD EPYC).", "a perfect crystal, relaxed in PBEsol in VASP, 2 runs (1 atoms): 40 to 52 s each on 32 vCPUs (AMD EPYC).", "a perfect crystal, relaxed in RPBE in VASP, 2 runs (1 atoms): 54 s each on 32 vCPUs (AMD EPYC).", "a perfect crystal, relaxed in r²SCAN+rVV10 in VASP, 2 runs (1 atoms): 99 to 155 s each on 32 vCPUs (AMD EPYC, Intel Xeon).", "a reference gas, relaxed in r²SCAN in VASP, with its vibrations, 3 runs (2 atoms): 197 to 272 s each on 16 vCPUs (AMD EPYC).", "a reference gas, relaxed in PBEsol in VASP, with its vibrations, 3 runs (2 atoms): 118 to 195 s each on 16 vCPUs (AMD EPYC).", "a reference gas, relaxed in RPBE in VASP, with its vibrations, 3 runs (2 atoms): 90 to 118 s each on 16 vCPUs (AMD EPYC).", "a reference gas, relaxed in r²SCAN+rVV10 in VASP, with its vibrations, 3 runs (2 atoms): 550 to 918 s each on 16 vCPUs (AMD EPYC).", "single points in r²SCAN and r²SCAN+rVV10 in VASP, with Bader charges by critic2, and r²SCAN's levels on the fine mesh, 5 runs (107 to 109 atoms): 1,618 to 3,775 s each on 32 vCPUs (AMD EPYC, Intel Xeon).", "a PBEsol single point in VASP, on the coarse mesh, 5 runs (107 to 109 atoms): 397 to 1,118 s each on 16 vCPUs (AMD EPYC, Intel Xeon).", "a RPBE single point in VASP, on the coarse mesh, 5 runs (107 to 109 atoms): 732 to 1,468 s each on 16 vCPUs (AMD EPYC, Intel Xeon).", "a search for forms and paths with the learned potential PET-MAD-S 1.6, which only proposes structures (109 atoms): 572 s on 8 vCPUs (AMD EPYC).", "a search for forms and paths with the learned potential PET-OMat-S 1.0, which only proposes structures (109 atoms): 305 s on 8 vCPUs (AMD EPYC).", "the choice of the next runs, with any further paths from the learned potential PET-MAD-S 1.6, 3 runs: 2 to 3 s each on 4 vCPUs (AMD EPYC, Intel Xeon).", "a r²SCAN single point in VASP, to screen a proposed structure, 4 runs (109 atoms): 512 to 918 s each on 16 vCPUs (AMD EPYC, Intel Xeon).", "a r²SCAN relaxation in VASP, with the guest's force constants, 2 runs (108 to 109 atoms): 1,261 to 1,947 s each on 32 vCPUs (AMD EPYC).", "a r²SCAN search for a saddle in VASP, with the guest's force constants and a descent to its ends (109 atoms): 5,257 s on 32 vCPUs (Intel Xeon).", "PBEsol single points in VASP, with and without spin, 3 runs (108 to 109 atoms): 1,127 to 1,932 s each on 16 vCPUs (AMD EPYC, Intel Xeon).", "a search for single sites' forms with the learned potential PET-MAD-S 1.6, which only proposes structures (107 atoms): 158 s on 4 vCPUs (AMD EPYC).", "a search for single sites' forms with the learned potential PET-OMat-S 1.0, which only proposes structures (107 atoms): 83 s on 4 vCPUs (AMD EPYC).", "a r²SCAN relaxation in VASP (107 atoms): 1,580 s on 32 vCPUs (Intel Xeon).", "a search for the guest's forms at a vacancy with the learned potential PET-MAD-S 1.6, which only proposes structures (108 atoms): 190 s on 8 vCPUs (AMD EPYC).", "a search for the guest's forms at a vacancy with the learned potential PET-OMat-S 1.0, which only proposes structures (108 atoms): 113 s on 8 vCPUs (AMD EPYC)."]}